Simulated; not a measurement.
{"material": "C2/c Nb₂O₅(111) on R-3m BaNiF₆(10-10)", "family": "junctions of semiconductors and insulators", "design": {"substrate": "BaNiF6", "film": "Nb2O5", "fit": 1}, "method": "One abrupt interface between two stoichiometric slabs in vacuum, at 0 K, with the film strained to the substrate. Indices are on the axes of each space group's standard setting. Each crystal was relaxed beforehand in r²SCAN+rVV10 in VASP. The learned potential PET-MAD ranked its faces and endings, and with D3 chose the arrangement, and but for magnetic metals and some other magnets set the film's thinning and inner displacements and each slab's far face, which DFT holds as they are. r²SCAN+rVV10 in our DFT code (PAW, 480 eV, dipole correction) relaxed up to 6 Å on each side of the interface, and the same atoms of each slab alone, for up to three pairs of endings. The values are those of the pair with the highest work of separation less the cost of its two cuts, which is the potential's less what the bare slabs gain in DFT. Band edges are those of the unstrained bulk crystals in HSE06, plus any spin–orbit shift from r²SCAN in VASP, lined up by the atoms' potentials in each slab's middle, and followed to the interface along any field there.", "check_against_measurements": {"summary": "The valence offsets were compared with published measurements on 103 pairs, whatever face was measured, and the conduction offsets on 40, many of them derived from measured gaps. They were 0.91 and 0.93 eV off (root mean square). Half of the valence offsets were within 0.38 eV, but 19 missed by over 1 eV, and the worst by 3.9 eV. Sorted afterwards, those with a face that is said to be made neutral by a partly filled plane, or with a warning of a field, did no better than predicting no change, and those with a gap of over 6 eV were about 1.2 eV off. The work and the dipole are unchecked. About a fifth of the library was added after this comparison: most of its magnets, ordered alloys and semimetals, every crystal of over 24 atoms, and those with Pr, Nd or a noble gas.", "properties": {"valence offset": {"bar": "missed, with a mean error in a change of 0.92 eV, against a bar of 0.35 and 1.76 for predicting no change", "least_change_taken_as_resolved": "0.95 eV"}, "conduction offset": {"bar": "missed, with a mean error in a change of 0.70 eV, against a bar of 0.35 and 1.42 for predicting no change", "least_change_taken_as_resolved": "0.95 eV"}}}, "known_limit": "Our DFT code often warns that a k-mesh, which is shifted off Γ, lacks the crystal's symmetry. For 107 bulk crystals with that warning, the HSE06 gaps were within 0.1 eV of VASP's. Its effect on the slabs is untested.", "warnings": ["Nothing tests how far the two crystals would react in time, or whether this interface could be grown. Other faces, endings or oxygen contents can give very different values."], "caution": "Some of these results are doubtful; see the notes after them.", "substrate": {"formula": "BaNiF6", "space_group": "R-3m", "lattice_lengths_A": [7.248, 7.248, 6.913], "face": "(10-10)", "cells_in_the_ending": 1, "outer_planes_before_relaxing": "F, F₂ at 0.7 Å, BaNi at 1.4 Å, F₃ at 2.1 Å (the cut goes through a plane of F₃, and leaves it partly filled, with F)", "on_the_relaxed_bare_face": "each element's outermost atom lies at a depth of 0.0 Å for F, 1.4 Å for Ni and 1.5 Å for Ba", "hse06_gap_eV": 3.98, "r2scan_rvv10_gap_without_spin_orbit_coupling_eV": 2.13, "spin_orbit_coupling_included": true, "bare_ionisation_energy_eV": 10.65, "bare_electron_affinity_eV": 6.67}, "film": {"formula": "Nb2O5", "space_group": "C2/c", "lattice_lengths_A": [12.77, 4.868, 5.545], "face": "(111)", "cells_in_the_ending": 1, "outer_planes_before_relaxing": "O₂, O₂ at 0.7 Å, Nb₂ at 0.9 Å, O₂ at 1.3 Å", "on_the_relaxed_bare_face": "each element's outermost atom lies at a depth of 0.0 Å for O and 0.8 Å for Nb", "note": "The lattice lengths are the unstrained crystal's, and the bare levels the strained film's.", "hse06_gap_eV": 4.11, "r2scan_rvv10_gap_without_spin_orbit_coupling_eV": 3.09, "spin_orbit_coupling_included": true, "bare_ionisation_energy_eV": 8.39, "bare_electron_affinity_eV": 4.29}, "fit": "1 cell of Nb₂O₅(111) on 1 of BaNiF₆(10-10), with [1-10] along [0001], in 50.1 Å² and 156 atoms; the film is strained by +2.8% and −3.2% in the plane and −0.4% along its normal", "values": {"valence_offset_eV": 2.49, "conduction_offset_eV": 2.61, "work_of_separation_J_per_m2": 0.64, "shortest_distance_across_A": 2.25, "interface_dipole_eV": 0.23, "alignment": "staggered (type II), with the lower conduction edge in BaNiF₆ and the higher valence edge in Nb₂O₅"}, "standard_errors": {}, "definitions": {"valence_offset_eV": "The film's valence edge less the substrate's.", "conduction_offset_eV": "The film's conduction edge less the substrate's.", "work_of_separation_J_per_m2": "The energy to part the interface into two relaxed slabs, with the film still strained.", "shortest_distance_across_A": "The shortest distance between an atom of the substrate and one of the film.", "interface_dipole_eV": "How far joining raises the film's levels against the substrate's, from where a common vacuum level puts them."}, "search": ["the learned potential PET-MAD, with D3's dispersion, relaxed 32 placings, and has a work of separation of 0.80 J/m² for this one", "BaNiF₆ ends, before relaxing and in one cell of its face, in F, F₂ at 0.7 Å, BaNi at 1.4 Å, F₃ at 2.1 Å (the cut goes through a plane of F₃, and leaves it partly filled, with F)", "Nb₂O₅ ends, before relaxing and in one cell of its face, in O₂, O₂ at 0.7 Å, Nb₂ at 0.9 Å, O₂ at 1.3 Å"], "other_endings": [], "bonding": "shortest distance across 2.25 Å (Nb–F, the film's atom first); contacts within 1.17 times their covalent radii and 0.7 Å of both atoms' shortest: Nb–F 6.0 per nm² at 2.25–2.39 Å, O–Ba 4.0 per nm² at 2.81–3.19 Å", "structure": {"cell_A": [[6.913, 0.0, 0.0], [0.0, 7.248, 0.0], [0.0, 0.0, 53.76]], "symbols": "F F F Ba Ni F F F F F F Ba Ni F F F F F F Ba Ni F F F F F F Ba Ni F F F F F F Ba Ni F F F F F F Ba Ni F F F F F F Ba Ni F F F F F F Ba Ni F F F F F F Ba Ni F F F O O O O Nb Nb O O Nb Nb O O O O O O O O Nb Nb O O Nb Nb O O O O O O O O Nb Nb O O Nb Nb O O O O O O O O Nb Nb O O Nb Nb O O O O O O O O Nb Nb O O Nb Nb O O O O O O O O Nb Nb O O Nb Nb O O O O", "substrate_atoms": 72, "positions_from_the_learned_potential_A": [[4.55, 0.0, 7.13], [6.7, 1.22, 7.82], [6.72, 6.04, 7.81], [2.16, 0.0, 8.7], [5.65, 0.0, 8.51], [0.1, 3.63, 9.27], [4.6, 5.97, 9.22], [4.59, 1.27, 9.23], [2.23, 4.85, 9.88], [2.23, 2.41, 9.88], [6.69, 0.0, 9.99], [4.68, 3.63, 10.7], [1.19, 3.62, 10.65], [2.38, 7.25, 11.4], [0.16, 2.38, 11.4], [0.16, 4.86, 11.4], [4.5, 1.24, 12.09], [4.51, 6.01, 12.09], [2.29, 3.62, 12.06], [6.9, 0.0, 12.8], [3.45, 0.0, 12.82], [4.7, 3.62, 13.48], [2.4, 6.01, 13.53], [2.4, 1.24, 13.53], [6.82, 4.86, 14.2], [6.82, 2.39, 14.2], [4.52, 7.25, 14.25], [2.3, 3.62, 14.91], [5.76, 3.62, 14.91], [0.09, 7.25, 15.57], [4.7, 2.39, 15.63], [4.7, 4.86, 15.63], [2.21, 1.24, 16.29], [2.21, 6.01, 16.29], [6.82, 3.62, 16.34], [4.61, 7.25, 17.0], [1.15, 7.25, 17.0], [2.4, 3.62, 17.66], [0.09, 6.01, 17.72], [0.09, 1.24, 17.72], [4.52, 4.86, 18.38], [4.52, 2.39, 18.38], [2.21, 7.25, 18.43], [6.91, 3.62, 19.09], [3.46, 3.62, 19.09], [4.7, 7.25, 19.76], [2.4, 2.39, 19.81], [2.4, 4.86, 19.81], [6.82, 1.24, 20.47], [6.82, 6.01, 20.47], [4.52, 3.62, 20.52], [2.31, 0.01, 21.12], [5.76, 7.25, 21.19], [0.04, 3.6, 21.97], [4.7, 6.02, 21.93], [4.7, 1.24, 21.91], [2.09, 4.98, 22.68], [2.21, 2.47, 22.59], [6.84, 7.23, 22.62], [4.55, 3.63, 23.22], [1.14, 3.63, 23.39], [2.55, 0.35, 24.15], [0.19, 2.33, 24.15], [0.0, 4.78, 24.17], [4.91, 1.17, 24.63], [4.39, 5.95, 24.71], [2.24, 3.7, 24.76], [0.18, 7.07, 25.3], [3.72, 0.16, 25.45], [2.5, 6.46, 26.47], [3.14, 1.68, 26.23], [4.85, 7.03, 26.83], [0.99, 2.96, 46.63], [4.84, 2.39, 46.46], [6.08, 5.13, 46.04], [3.03, 4.82, 45.84], [1.02, 4.74, 45.79], [1.13, 1.36, 45.58], [1.26, 6.86, 46.16], [4.4, 7.2, 45.22], [4.53, 5.42, 44.9], [4.6, 1.9, 44.84], [2.62, 1.84, 44.65], [6.58, 1.31, 44.45], [0.86, 4.25, 44.11], [5.11, 3.62, 43.92], [6.0, 6.03, 43.3], [3.37, 5.46, 43.16], [4.53, 1.03, 42.66], [1.52, 0.41, 42.43], [6.48, 0.4, 42.37], [6.4, 4.16, 42.35], [6.74, 2.41, 42.05], [2.75, 3.02, 41.88], [2.98, 1.25, 41.52], [2.92, 4.98, 41.48], [1.0, 4.98, 41.49], [4.93, 4.33, 41.14], [6.1, 7.16, 40.7], [3.48, 6.63, 40.57], [4.37, 1.8, 39.97], [1.76, 1.28, 39.84], [2.92, 4.11, 39.41], [6.85, 3.48, 39.12], [4.91, 3.46, 39.1], [4.87, 7.17, 39.04], [5.12, 5.43, 38.66], [1.14, 6.08, 38.59], [1.39, 4.34, 38.22], [1.35, 0.8, 38.15], [6.33, 0.78, 38.14], [3.35, 0.16, 37.84], [4.51, 2.99, 37.41], [1.9, 2.46, 37.28], [2.78, 4.88, 36.68], [0.17, 4.35, 36.55], [1.33, 7.18, 36.12], [5.26, 6.55, 35.83], [3.33, 6.53, 35.81], [3.28, 3.0, 35.74], [3.53, 1.26, 35.37], [6.47, 1.9, 35.3], [6.72, 0.16, 34.93], [6.68, 3.88, 34.86], [4.75, 3.86, 34.85], [1.76, 3.23, 34.55], [2.92, 6.06, 34.12], [0.31, 5.53, 33.99], [1.19, 0.7, 33.39], [5.5, 0.18, 33.26], [6.66, 3.01, 32.83], [3.66, 2.38, 32.51], [1.72, 2.37, 32.46], [1.67, 6.1, 32.4], [1.93, 4.34, 32.09], [4.88, 4.96, 31.97], [5.12, 3.22, 31.59], [5.11, 6.96, 31.57], [3.16, 6.93, 31.56], [0.15, 6.33, 31.27], [1.31, 1.87, 30.8], [5.61, 1.34, 30.68], [6.48, 3.76, 30.03], [3.85, 3.19, 29.94], [5.03, 6.02, 29.53], [2.03, 5.46, 29.31], [0.08, 5.44, 29.07], [0.09, 1.95, 29.05], [0.28, 0.16, 28.67], [3.25, 0.67, 28.63], [3.51, 6.12, 28.41], [3.59, 2.67, 28.23], [1.54, 2.68, 28.18], [5.47, 2.23, 27.95], [6.81, 5.07, 27.4], [3.74, 4.38, 27.44]], "relaxed_positions_A": [[4.55, 0.0, 7.13], [6.7, 1.22, 7.82], [6.72, 6.04, 7.81], [2.16, 0.0, 8.7], [5.65, 0.0, 8.51], [0.1, 3.63, 9.27], [4.6, 5.97, 9.22], [4.59, 1.27, 9.23], [2.23, 4.85, 9.88], [2.23, 2.41, 9.88], [6.69, 0.0, 9.99], [4.68, 3.63, 10.7], [1.19, 3.62, 10.65], [2.38, 7.25, 11.4], [0.16, 2.38, 11.4], [0.16, 4.86, 11.4], [4.5, 1.24, 12.09], [4.51, 6.01, 12.09], [2.29, 3.62, 12.06], [6.9, 0.0, 12.8], [3.45, 0.0, 12.82], [4.7, 3.62, 13.48], [2.4, 6.01, 13.53], [2.4, 1.24, 13.53], [6.82, 4.86, 14.2], [6.82, 2.39, 14.2], [4.52, 7.25, 14.25], [2.3, 3.62, 14.91], [5.76, 3.62, 14.91], [0.09, 7.25, 15.57], [4.7, 2.39, 15.63], [4.7, 4.86, 15.63], [2.21, 1.24, 16.29], [2.21, 6.01, 16.29], [6.82, 3.62, 16.34], [4.61, 7.25, 17.0], [1.15, 7.25, 17.0], [2.4, 3.62, 17.66], [0.09, 6.01, 17.72], [0.09, 1.24, 17.72], [4.52, 4.86, 18.38], [4.52, 2.39, 18.38], [2.21, 7.25, 18.43], [6.91, 3.62, 19.09], [3.46, 3.62, 19.09], [4.7, 7.25, 19.76], [2.4, 2.39, 19.81], [2.4, 4.86, 19.81], [6.82, 1.24, 20.47], [6.82, 6.01, 20.47], [4.52, 3.62, 20.52], [2.31, 0.02, 21.21], [5.77, 7.25, 21.18], [0.05, 3.61, 21.93], [4.71, 6.02, 21.9], [4.71, 1.24, 21.89], [2.13, 4.95, 22.6], [2.22, 2.47, 22.58], [6.83, 7.25, 22.61], [4.59, 3.62, 23.31], [1.15, 3.66, 23.34], [2.51, 0.28, 24.09], [0.18, 2.39, 24.11], [0.05, 4.84, 24.09], [4.89, 1.15, 24.59], [4.42, 5.95, 24.65], [2.23, 3.74, 24.72], [0.17, 7.11, 25.42], [3.69, 0.13, 25.41], [2.51, 6.4, 26.39], [3.06, 1.63, 26.14], [4.83, 7.02, 26.78], [0.98, 2.96, 46.57], [4.83, 2.39, 46.4], [6.07, 5.13, 45.98], [3.02, 4.82, 45.78], [1.01, 4.74, 45.73], [1.12, 1.36, 45.52], [1.25, 6.86, 46.1], [4.39, 7.2, 45.16], [4.52, 5.42, 44.84], [4.59, 1.91, 44.78], [2.62, 1.84, 44.59], [6.57, 1.31, 44.38], [0.85, 4.25, 44.05], [5.1, 3.62, 43.86], [5.99, 6.03, 43.24], [3.36, 5.46, 43.1], [4.52, 1.03, 42.6], [1.51, 0.41, 42.36], [6.47, 0.4, 42.3], [6.39, 4.16, 42.29], [6.73, 2.41, 41.99], [2.74, 3.02, 41.82], [2.97, 1.26, 41.46], [2.91, 4.98, 41.42], [0.99, 4.98, 41.43], [4.92, 4.33, 41.07], [6.09, 7.16, 40.64], [3.48, 6.64, 40.51], [4.36, 1.81, 39.91], [1.75, 1.28, 39.78], [2.91, 4.11, 39.35], [6.84, 3.48, 39.05], [4.9, 3.46, 39.04], [4.86, 7.17, 38.97], [5.11, 5.43, 38.6], [1.13, 6.08, 38.53], [1.38, 4.34, 38.16], [1.34, 0.81, 38.09], [6.32, 0.78, 38.08], [3.34, 0.16, 37.78], [4.5, 2.99, 37.35], [1.89, 2.46, 37.22], [2.77, 4.88, 36.62], [0.16, 4.36, 36.49], [1.32, 7.18, 36.06], [5.25, 6.56, 35.76], [3.32, 6.53, 35.75], [3.27, 3.0, 35.68], [3.52, 1.26, 35.31], [6.46, 1.91, 35.24], [6.71, 0.16, 34.87], [6.67, 3.88, 34.8], [4.74, 3.86, 34.79], [1.75, 3.23, 34.49], [2.91, 6.06, 34.06], [0.3, 5.54, 33.92], [1.18, 0.71, 33.33], [5.49, 0.18, 33.2], [6.65, 3.01, 32.76], [3.67, 2.36, 32.46], [1.74, 2.36, 32.43], [1.68, 6.09, 32.36], [1.93, 4.33, 32.03], [4.86, 4.97, 31.93], [5.13, 3.22, 31.57], [5.09, 6.96, 31.52], [3.15, 6.94, 31.49], [0.15, 6.33, 31.21], [1.3, 1.88, 30.75], [5.6, 1.34, 30.62], [6.45, 3.76, 29.99], [3.82, 3.21, 29.92], [5.03, 6.02, 29.48], [2.02, 5.44, 29.3], [0.08, 5.44, 29.04], [0.09, 1.94, 29.04], [0.28, 0.15, 28.59], [3.22, 0.65, 28.55], [3.49, 6.08, 28.4], [3.58, 2.66, 28.23], [1.53, 2.69, 28.14], [5.46, 2.22, 27.92], [6.81, 5.08, 27.35], [3.73, 4.37, 27.4]], "largest_force_eV_per_A": 0.042}, "notes_on_the_results": {"warnings": ["BaNiF₆'s bare levels, and so the dipole, are those of its partly filled plane, and may be far from a real surface's. So may the line-up, where the crystals hardly bond.", "The joined cell has next to no gap in r²SCAN, so the offsets depend on how the states there are filled."]}, "run_times": ["structure search with the learned potential PET-MAD and D3 (156 atoms): 362 s on 16 vCPUs (Intel Xeon).", "r²SCAN+rVV10 potentials and edges of a bulk crystal in our DFT code, 2 runs (8 to 14 atoms): 6 to 8 s each on 16 vCPUs (AMD EPYC, Intel Xeon).", "HSE06 band edges of a bulk crystal in our DFT code, 2 runs (8 to 14 atoms): 9 to 19 s each on 16 vCPUs (AMD EPYC, Intel Xeon).", "r²SCAN+rVV10 relaxation of a slab in our DFT code, 3 runs (72 to 156 atoms): 35 to 366 s each on 16 vCPUs (AMD EPYC, Intel Xeon).", "r²SCAN+rVV10 single point of a slab in our DFT code, 3 runs (72 to 156 atoms): 38 to 275 s each on 16 vCPUs (AMD EPYC)."]}